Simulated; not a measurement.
{"what": "One Ar atom of 15 eV hits amorphous SiO₂ with 4.1 Si–CH₃ per nm², along the normal, as an ion from a plasma would", "aimed_at": "a point 0.1 Å from the middle of the widest gap between the top atoms", "series": "Other records change one of the energy, the projectile, the angle, the aim and the surface.", "method": "Born–Oppenheimer dynamics on r²SCAN forces from plane-wave PAW DFT in VASP, at a cutoff of 400 eV, with the PAW files O_GW_new, Si_GW, H_GW, C_GW_new and Ar_GW, the Γ point, Gaussian smearing of 0.08 eV and no dipole correction. Our script moved the atoms by velocity Verlet, with a varying time step. The slab was relaxed in r²SCAN, to forces of 0.09 eV/Å, and starts at rest, with no thermal or zero-point motion. The Ar arrives as a neutral atom with 15 eV far from the surface, and stands for an ion that has been neutralised on its way in. The atoms at the slab's back are on weak springs, with friction and a mass of at least 16 daltons, so that they take up the shock as a deep solid would. Atoms over 6.8 Å to the side of the first contact have a weaker friction, which takes up what would have spread sideways, unless the projectile has touched them or they're off their sites. Spin-polarised states are tried as atoms come loose. They're also tried every 70 steps while a bond is broken. From 318 fs on, up to 32 more trials come every four steps while a recoil of B, C, N, O, S, Se, Mo or W that has been torn from its bonds has no moment, or has come back with a high spin (when a lower one is tried), and up to 20 of them every ten steps while a bond is broken and there's no spin. A torn recoil counts as loose. If a trial's state is lower, and the atom or group that gains the moment is loose, that gets the difference back as motion, having been pulled back by too high a state. Otherwise the difference is lost. Whatever comes clear of the slab is taken out of the cell, and its energy is corrected for the rest of its way by calculating it and the slab apart. The run ends 60 fs after the last atom had 1 eV or was on its way out, or at a limit of time or steps. It goes on for up to 510 fs after the hardest collision while a halogen, or a projectile heavier than He, is driven in and most of the energy is potential, since it may then rebound. If a bond has changed, an atom other than H is over 2 Å from its place, or the slab has gained or lost an atom, it's then relaxed with its back held, which is a sudden quench.", "surface": "The slab was cut from a glass that the learned potential PET-MAD-S 1.6 quenched from the melt, and that r²SCAN+rVV10 relaxed to zero stress. Its lower part is held, and the cut bonds there are capped with H or OH. That potential chose which silanols to condense, and annealed the top, and r²SCAN+rVV10 then chose among several forms. CH₃ took the place of every silanol's OH, and one Si bears two. This is one patch of 1.5 nm² of one glass, whose sites differ from each other and from other patches'. It has strained small rings, and hollows about 5 Å deep. Its CH₃ are crowded, so taking one off can also release strain. For this impact it was repeated sideways, to 2 times the area. The cell is Si₅₈C₁₂O₁₀₈H₄₈, over 290 Å², and 11.3 Å thick. Here only 38 atoms count as its back, and the rest are free.", "known_errors": "This is one trajectory, and no yield or mean. The first collision changes smoothly with the aim and the energy, but what leaves and what damage stays can change wholly with a shift of a few tenths of an Å, as a real surface's vibrations would bring. The surface is undamaged, where one under a plasma is soon disordered. The electrons stay in their ground state, so an ion's neutralisation energy and any heating of the electrons are left out. Along the part of its path that lies no more than 1 Å outside the slab, Lindhard and Scharff's formula puts the projectile's loss to them at 2.1 eV (14% of its energy), which is only a rough guide for so slow an atom, and ignores the slab's gap, which should lessen it. The usual cells' sizes and frictions were tested with the learned potential NEP89 and a ZBL repulsion, on 780 impacts of Ar at 25 to 75 eV on 13 surfaces, against cells of about 800 to 1,500 atoms, which for the amorphous ones were wider but no deeper. The projectile's fate was the same in 97%, and the energy that it kept differed by a mean 0.4% of the impact's. Where either cell lost an atom off its top, both lost as many in about 70%. The counts of broken bonds differed by 28% of their mean. This sort of impact hasn't been checked against measurements.", "doubts": ["Some of these results are doubtful; see the notes after them."], "depths": "Depths count down from the host's top, which is the highest atom of its own elements in the slab at rest, outside any loose molecule, and are negative above that. Bonds are judged by distance.", "first_atoms_near_the_line_of_flight_in_r²SCAN": [{"atom": "O", "depth_Å": 1.67, "off_the_line_by_Å": 1.83, "bonded_to": "2 Si", "its_shortest_bond_Å": 1.64, "Bader_charge_e": -1.62}, {"atom": "O", "depth_Å": 2.49, "off_the_line_by_Å": 1.53, "bonded_to": "2 Si", "its_shortest_bond_Å": 1.62, "Bader_charge_e": -1.63}, {"atom": "Si", "depth_Å": 3.47, "off_the_line_by_Å": 1.34, "bonded_to": "4 O", "its_shortest_bond_Å": 1.62, "Bader_charge_e": 3.23}, {"atom": "O", "depth_Å": 3.9, "off_the_line_by_Å": 0.72, "bonded_to": "2 Si", "its_shortest_bond_Å": 1.63, "Bader_charge_e": -1.62}], "outcome_in_r²SCAN": "The Ar is reflected, and keeps 1.32 eV (8.8% of its energy). Nothing else leaves within 454 fs. No bond is left broken or new.", "the_trajectory_in_r²SCAN": {"fs": 454, "steps": 303, "the_projectile's_greatest_depth_Å": 2.34, "its_closest_approaches_Å": {"H": 2.73, "O": 1.98, "Si": 1.92}, "what_came_clear": [{"what": "Ar", "through": "the top", "clear_after_fs": 394, "kinetic_energy_far_away_eV": 1.32, "degrees_from_the_normal": 21, "turned_by_degrees": 159, "cost_of_the_rest_of_its_way_when_taken_out_eV": 0.02}], "greatest_kinetic_energy_of_one_of_the_slab's_atoms_eV": {"O": {"in_the_trajectory": 1.72, "from_a_head-on_collision_of_two_free_atoms": 12.25}, "Si": {"in_the_trajectory": 0.79, "from_a_head-on_collision_of_two_free_atoms": 14.54}, "C": {"in_the_trajectory": 0.13, "from_a_head-on_collision_of_two_free_atoms": 10.66}, "H": {"in_the_trajectory": 0.09, "from_a_head-on_collision_of_two_free_atoms": 1.44}}, "where_the_energy_is_at_the_end_eV": {"the_motion_of_all_that_left": 1.32, "the_motion_of_all_that_stayed": 3.41, "potential_energy": 2.7, "taken_up_by_friction": 8.26, "lost_by_the_total's_error": -0.69}, "some_steps": {"columns": ["fs", "the projectile's depth, Å", "its kinetic energy, eV", "its nearest atom, Å", "the slab's kinetic energy, eV", "the potential energy, eV"], "rows": [[1.3, -1.81, 15.03, "O 3.36", 0.0, -0.03], [8.8, -1.18, 14.96, "O 2.95", 0.0, 0.02], [16.3, -0.54, 14.67, "O 2.64", 0.01, 0.29], [23.8, 0.08, 13.9, "O 2.44", 0.05, 1.01], [32.8, 0.79, 12.05, "O 2.16", 0.31, 2.59], [41.8, 1.42, 9.83, "O 2.14", 1.19, 3.91], [52.3, 2.0, 6.42, "Si 1.97", 2.43, 6.08], [56.8, 2.16, 4.62, "Si 1.92", 3.12, 7.21], [107.8, 2.2, 4.7, "H 2.73", 4.43, 5.64], [175.3, 1.95, 2.3, "O 2.87", 5.74, 5.59], [296.8, 0.13, 1.29, "H 2.87", 4.46, 4.86], [392.8, -2.14, 1.34, "H 3.36", 3.58, 3.63], [433.3, null, null, null, 3.72, 2.81]]}}, "the_hardest_collision": {"about": "The step with the greatest force on the projectile, before anything had left. Its potential energy counts from the slab at rest and the projectile far away, and is a single point in each method on r²SCAN's structures.", "fs": 56.8, "depth_Å": 2.16, "nearest_atom": "Si", "distance_Å": 1.92, "r²SCAN_force_eV_per_Å": 13.6, "the_projectile's_kinetic_energy_eV": 4.62, "potential_energy_eV": {"r²SCAN": 7.21, "r²SCAN+rVV10": 7.01, "PBEsol": 6.78, "RPBE": 7.84}, "the_methods'_spread": "1.06 eV, which is 7% of the impact's energy", "potential_energy_in_tests_eV": {"r²SCAN with more k-points": 7.21}}, "starting_structure": {"about": "36 atoms at and beneath the first contact, relaxed in r²SCAN. All places are in Cartesian Å, with x and y from the aim, and z from the host's top. The line of flight crosses x = y = 0 at z = -0.43.", "cell": [[11.864, 12.041, 0.0], [-12.232, 12.041, 0.0], [0.0, 0.0, 25.3]], "r²SCAN_gap_on_these_k-points_eV": 6.16, "atoms": ["H 3.65 -1.68 1.36", "H -2.78 -1.99 1.06", "C -3.80 -2.29 0.78", "H 3.58 2.44 0.73", "H -3.76 -3.32 0.40", "C 3.40 -1.54 0.30", "H 3.03 -0.52 0.18", "H 2.58 -2.22 0.05", "O -3.61 0.33 0.00", "C 3.59 2.44 -0.37", "O 0.84 3.01 -0.43", "Si -4.43 -1.04 -0.43", "O -1.46 1.90 -0.53", "H 4.59 2.70 -0.72", "H 3.38 1.42 -0.72", "Si 4.86 -1.83 -0.80", "Si 2.27 3.53 -1.00", "Si -2.54 0.86 -1.09", "Si -0.33 2.62 -1.45", "O -1.76 -0.47 -1.67", "O -4.06 -1.43 -2.02", "O -0.89 3.97 -2.19", "O -3.41 1.65 -2.21", "O 4.34 -1.74 -2.36", "O 0.24 1.51 -2.49", "O 2.16 3.53 -2.67", "Si -2.57 -1.48 -2.69", "O -2.07 -3.04 -2.81", "O 2.62 0.18 -2.86", "Si 3.94 -0.63 -3.44", "Si 1.18 0.64 -3.47", "O 0.29 -0.66 -3.90", "O -2.39 -0.79 -4.17", "O 1.50 1.49 -4.82", "Si -0.97 -0.59 -4.95", "O -0.84 0.80 -5.80"]}, "notes_on_the_results": {"doubts": ["The total energy rose by up to 0.69 eV (5% of the impact's energy)."]}, "run_times": ["r²SCAN relaxation in VASP, 2 runs (226 atoms): 3,784 to 5,189 s each on 32 vCPUs (AMD EPYC).", "single points of a free atom or molecule in VASP, in several spin states (r²SCAN) (1 atoms): 32 s on 16 vCPUs (AMD EPYC).", "a leg of a r²SCAN trajectory in VASP, 6 runs (227 atoms): 4,570 to 7,688 s each on 32 vCPUs (AMD EPYC, Intel Xeon).", "single points in VASP (r²SCAN, r²SCAN+rVV10, PBEsol, RPBE), 2 runs (226 to 227 atoms): 910 to 1,049 s each on 32 vCPUs (AMD EPYC).", "single points of a free atom or molecule in VASP, in several spin states (r²SCAN, r²SCAN+rVV10, PBEsol, RPBE) (1 atoms): 54 s on 16 vCPUs (AMD EPYC).", "r²SCAN single point in VASP, with Bader's charges by critic2 (226 atoms): 591 s on 32 vCPUs (Intel Xeon).", "single point in VASP (r²SCAN), 2 runs (226 to 227 atoms): 946 to 1,219 s each on 32 vCPUs (AMD EPYC, Intel Xeon)."]}